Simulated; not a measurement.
{"property": "nucleation of a metal on a surface: a small cluster", "metal": "Ru", "atoms": 3, "substrate": "bare GaAs(110)", "series": ["Ru clusters on bare GaAs(110), by the number of atoms", "Clusters of 3 atoms on bare GaAs(110), by the metal", "Clusters of 3 Ru atoms, by the substrate"], "slab": "The slab was cut from the bulk crystal, with 5 atomic layers and a bare, relaxed back. The lowest 2 are held. Its cell has 60 atoms.", "method": "Plane-wave PAW DFT, with a dipole correction, a 2×2 k-mesh shifted off Γ and 0.03 eV of Gaussian smearing, from which the energies are extrapolated to none. r²SCAN+rVV10 (cutoff 450 eV) chose the structures. PBEsol (420 eV) and rev-vdW-DF2 (420 eV) relaxed those again wherever they give a value, with no wider search. All are on r²SCAN+rVV10's lattice. In the DFT code each final energy had a search for lower electronic states with collinear spins, which doesn't try every magnetic order. There is no spin–orbit, zero-point or thermal term, and no vibrations were calculated. The free atom is in each method's lowest state, which needn't be the real atom's.", "search": "The learned potentials PET-MAD-S v1.6.0 and PET-OMat-S v1.0.0 (with D3) and a third one relaxed 594 random, grown and altered starts, some of them as deep as the lone adatom, and any that split or came within 4.3 Å of its periodic image was dropped. r²SCAN+rVV10 at 450 eV on a 1×1 k-mesh shifted off Γ began to relax 12 of their low structures, and went on with 4, of which 1 had the full settings. A potential also chose some of the relaxations' steps, but every structure here ends on DFT's own forces (at most 0.06 eV/Å, or 0.08 in the other relaxed methods). HSE06+D3(BJ)'s values for the lone adatom are from another structure, which another search had chosen, and which is 0.07 eV lower in that method. The lone adatom was relaxed from a structure that another search had found.", "definitions": "On the learned potentials most of this metal's clusters break bonds of this surface, so flat and heaped ones aren't compared. The energies are of the lowest structure that was met by relaxing clusters onto the surface, and include any reaction, so the binding against free atoms is only a lower bound. A positive binding is a gain.", "known_errors": "This method missed our own marks against measurements. In r²SCAN+rVV10, dimers' binding on metals had a median error of 47% (0.09 eV; always guessing the measured median gives 34%), too strong in 6 of 14, with the right sign in 10 of 11 changes over 0.1 eV. Lone atoms' binding, nearly all on metals, had a median error of 26% (0.53 eV; always guessing the measured median gives 15%), too strong in 21 of 26, with the right sign in 48 of 62 changes over 0.1 eV. Whether the flat cluster of six is the lower gave the observed wetting in 50 of 59 pairs, and wrongly said 'wets' in 9 and 'does not wet' in 0, while guessing that metals alone are wetted gets 50. No nitride, silica or passivated face was among these. A search of twice the effort from another seed, on 5 random pairs of this sort, ended over 0.1 eV lower for 3 of 10 structures and as much higher for 1 (by at most 0.6 eV, or 4% of that one's binding against free atoms).", "doubts": ["Some of these results are doubtful; see the notes after them."], "energies_eV": {"binding per atom, against lone adatoms": {"r²SCAN+rVV10": 0.99, "PBEsol": 0.87, "rev-vdW-DF2": 0.73}, "energy per atom over the bulk metal": {"r²SCAN+rVV10": 1.4, "PBEsol": 1.17, "rev-vdW-DF2": 1.3}, "binding per atom, against free atoms": {"r²SCAN+rVV10": 5.27, "PBEsol": 6.6, "rev-vdW-DF2": 5.86}}, "agreement_on_the_sign": {"binding per atom, against lone adatoms": "all 3 methods agree"}, "structures_in_r²SCAN+rVV10": {"surface_cell_ang": [[11.98, 0.0], [0.0, 11.3]], "lowest": {"shape": "planar", "distances_between_neighbours_ang": [2.68, 2.89, 3.08], "each_atom's_nearest_in_the_slab_ang": ["Ga 2.40, As 2.44, Ga 2.49, As 2.51, Ga 2.54, As 2.55", "As 2.33, As 2.35, Ga 2.36, As 2.37", "Ga 2.37, As 2.40, Ga 2.47, As 2.53, As 2.55, Ga 2.57"], "heights_over_the_clean_slab's_highest_atom_but_H_ang": [-0.5, -0.09, -0.69], "slab_bonds_parted": {"As–Ga": 4}, "largest_move_of_a_slab_atom_but_H_ang": 3.72, "bader_charge_e": -0.7, "atoms'_Hirshfeld_moments_muB": [0.0, 0.0, 0.0], "moment_of_the_cell_muB": 0.0, "highest_filled_and_lowest_empty_level_on_the_mesh_from_the_vacuum_eV": [-5.03, -4.37], "binding_within_the_cluster_lifted_off_and_frozen_eV": 4.24, "binding_of_that_frozen_cluster_to_the_slab_eV": 11.58, "distance_to_its_periodic_image_ang": 8.3, "atoms_from_its_middle_ang": ["Ru 1.54 0.10 -0.07", "Ru -0.98 1.45 0.34", "Ru -0.56 -1.54 -0.26"], "nearest_slab_atoms_ang": ["As -0.39 0.40 -1.66", "As -0.03 -0.15 1.78", "Ga 1.07 2.54 -0.11", "Ga -0.96 -3.87 -0.41", "As -2.72 3.05 0.47", "Ga 3.54 1.40 0.18", "Ga -2.62 -1.53 -1.63", "Ga 1.53 -1.84 -1.72", "As 1.63 -2.29 0.81", "As 3.41 -0.09 -1.92", "As -2.73 -2.68 0.79"]}}, "lone_adatom": {"binding_against_the_free_atom_eV": {"r²SCAN+rVV10": 4.28, "PBEsol": 5.72, "rev-vdW-DF2": 5.12}, "in_r²SCAN+rVV10": {"each_atom's_nearest_in_the_slab_ang": ["As 2.41, As 2.42, As 2.42, As 2.46"], "heights_over_the_clean_slab's_highest_atom_but_H_ang": [-1.87], "slab_bonds_parted": {"As–Ga": 2}, "largest_move_of_a_slab_atom_but_H_ang": 3.08, "bader_charge_e": -0.03, "atoms'_Hirshfeld_moments_muB": [0.0], "moment_of_the_cell_muB": 0.0, "highest_filled_and_lowest_empty_level_on_the_mesh_from_the_vacuum_eV": [-5.02, -4.45]}}, "free_atom's_unpaired_electrons": {"r²SCAN+rVV10": 4.0, "PBEsol": 4.0, "rev-vdW-DF2": 4.0, "HSE06+D3(BJ)": 4.0}, "bulk_metal_cohesive_energy_eV": {"r²SCAN+rVV10": 6.67, "PBEsol": 7.77, "rev-vdW-DF2": 7.16}, "clean_slab_in_r²SCAN+rVV10": {"band_edges_from_the_vacuum_on_a_2x2_mesh_through_Gamma_eV": [-5.17, -4.16]}, "other_runs": "Those of the lone adatom, the clean slab and the other references are in this pair's record of two atoms, and each smaller cluster's in its own.", "notes_on_the_results": {"doubts": ["The lone adatom lies 1.9 Å below the slab's highest atom but H, and so in the surface or a hollow of it.", "An atom of the lowest cluster of 2 lies 1.7 Å below the slab's highest atom but H, and so in the surface or a hollow of it.", "An atom of the lowest cluster lies 0.7 Å below the slab's highest atom but H, and so in the surface or a hollow of it.", "On the learned potentials, bonds of the slab parted under 59% of the clusters of four that were let down on it. Such structures are many, so a lower one may well have been missed, for the lone adatom too."]}, "run_times": ["relaxations with a learned potential, and not DFT, 2 runs (63 atoms): 14 to 17 s each on one shared H100.", "search for a cluster's structures on the learned potential PET-MAD-S v1.6.0 (63 atoms): 1,274 s on 8 vCPUs (AMD EPYC).", "search for a cluster's structures on the learned potential PET-OMat-S v1.0.0 (63 atoms): 632 s on 8 vCPUs (AMD EPYC).", "r²SCAN+rVV10 points of a first look at a cluster, in the DFT code, 3 runs (63 atoms): 405 to 657 s each on 8 vCPUs (AMD EPYC, Intel Xeon).", "r²SCAN+rVV10 points of a first look at a cluster (first steps chosen on PET-MAD-S v1.6.0, corrected to them), in the DFT code, 3 runs (63 atoms): 356 to 980 s each on 8 vCPUs (AMD EPYC, Intel Xeon).", "r²SCAN+rVV10 points of a first look at a cluster (first steps chosen on PET-OMat-S v1.0.0, corrected to them), in the DFT code, 2 runs (63 atoms): 212 to 273 s each on 8 vCPUs (AMD EPYC).", "r²SCAN+rVV10 points that relax a cluster (first steps chosen on PET-MAD-S v1.6.0, corrected to them), in the DFT code, 2 runs (63 atoms): 48 to 87 s each on 8 vCPUs (Intel Xeon).", "r²SCAN+rVV10 points that relax a cluster, with the search for lower states (first steps chosen on PET-MAD-S v1.6.0, corrected to them), in the DFT code (63 atoms): 384 s on 16 vCPUs (AMD EPYC).", "search for a cluster's structures at the lone adatom's depth, on the learned potential PET-MAD-S v1.6.0 (63 atoms): 166 s on 16 vCPUs (AMD EPYC).", "search for a cluster's structures at the lone adatom's depth, on the learned potential PET-OMat-S v1.0.0 (63 atoms): 100 s on 16 vCPUs (Intel Xeon).", "r²SCAN+rVV10 points of a first look at a cluster (first steps chosen on PET-MAD-S v1.6.0, corrected to them), in the DFT code, 2 runs (63 atoms): 37 s each on one H100.", "r²SCAN+rVV10 points of a first look at a cluster (first steps chosen on PET-OMat-S v1.0.0, corrected to them), in the DFT code, 2 runs (63 atoms): 25 to 44 s each on one H100.", "r²SCAN+rVV10 points that relax a cluster (first steps chosen on PET-MAD-S v1.6.0, corrected to them), in the DFT code (63 atoms): 24 s on one H100.", "r²SCAN+rVV10 points that relax a cluster (first steps chosen on PET-OMat-S v1.0.0, corrected to them), in the DFT code (63 atoms): 30 s on one H100.", "PBEsol points that relax a cluster, with the search for lower states (first steps chosen on PET-MAD-S v1.6.0, corrected to them), in the DFT code (63 atoms): 128 s on 16 vCPUs (AMD EPYC).", "rev-vdW-DF2 points that relax a cluster, with the search for lower states (first steps chosen on PET-MAD-S v1.6.0, corrected to them), in the DFT code (63 atoms): 204 s on 16 vCPUs (AMD EPYC).", "r²SCAN+rVV10 single points of a cluster lifted off its slab, with the search for lower states, in the DFT code (3 atoms): 395 s on 8 vCPUs (AMD EPYC)."]}